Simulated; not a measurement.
{"material": "R-3c LaAlO₃(11-20) on P6₃mc MgTe(11-20)", "family": "junctions of semiconductors and insulators", "design": {"substrate": "MgTe", "film": "LaAlO3", "fit": 1}, "method": "One abrupt interface between two stoichiometric slabs in vacuum, at 0 K, with the film strained to the substrate. Indices are on the axes of each space group's standard setting. Each crystal was relaxed beforehand in r²SCAN+rVV10 in VASP. The learned potential PET-MAD ranked its faces and endings, and with D3 chose the arrangement, and but for magnetic metals and some other magnets set the film's thinning and inner displacements and each slab's far face, which DFT holds as they are. r²SCAN+rVV10 in our DFT code (PAW, 480 eV, dipole correction) relaxed up to 6 Å on each side of the interface, and the same atoms of each slab alone, for up to three pairs of endings. The values are those of the pair with the highest work of separation less the cost of its two cuts, which is the potential's less what the bare slabs gain in DFT. Band edges are those of the unstrained bulk crystals in HSE06, plus any spin–orbit shift from r²SCAN in VASP, lined up by the atoms' potentials in each slab's middle, and followed to the interface along any field there.", "check_against_measurements": {"summary": "The valence offsets were compared with published measurements on 103 pairs, whatever face was measured, and the conduction offsets on 40, many of them derived from measured gaps. They were 0.91 and 0.93 eV off (root mean square). Half of the valence offsets were within 0.38 eV, but 19 missed by over 1 eV, and the worst by 3.9 eV. Sorted afterwards, those with a face that is said to be made neutral by a partly filled plane, or with a warning of a field, did no better than predicting no change, and those with a gap of over 6 eV were about 1.2 eV off. The work and the dipole are unchecked. About a fifth of the library was added after this comparison: most of its magnets, ordered alloys and semimetals, every crystal of over 24 atoms, and those with Pr, Nd or a noble gas.", "properties": {"valence offset": {"bar": "missed, with a mean error in a change of 0.92 eV, against a bar of 0.35 and 1.76 for predicting no change", "least_change_taken_as_resolved": "0.95 eV"}, "conduction offset": {"bar": "missed, with a mean error in a change of 0.70 eV, against a bar of 0.35 and 1.42 for predicting no change", "least_change_taken_as_resolved": "0.95 eV"}}}, "warnings": ["Nothing tests how far the two crystals would react in time, or whether this interface could be grown. Other faces, endings or oxygen contents can give very different values."], "caution": "Some of these results are doubtful; see the notes after them.", "substrate": {"formula": "MgTe", "space_group": "P6_3mc", "lattice_lengths_A": [4.554, 4.554, 7.436], "face": "(11-20)", "cells_in_the_ending": 1, "outer_planes_before_relaxing": "Mg₂Te₂, Mg₂Te₂ at 2.3 Å", "on_the_relaxed_bare_face": "each element's outermost atom lies at a depth of 0.0 Å for Te and 0.7 Å for Mg", "hse06_gap_eV": 3.11, "r2scan_rvv10_gap_without_spin_orbit_coupling_eV": 3.15, "spin_orbit_coupling_included": true, "bare_ionisation_energy_eV": 6.21, "bare_electron_affinity_eV": 3.1}, "film": {"formula": "LaAlO3", "space_group": "R-3c", "lattice_lengths_A": [5.35, 5.35, 13.066], "face": "(11-20)", "cells_in_the_ending": 1, "outer_planes_before_relaxing": "O₂, La₂Al₂O at 1.2 Å, O at 1.4 Å, O₄ at 2.6 Å (the cut goes through a plane of O₄, and leaves it partly filled, with O₂)", "on_the_relaxed_bare_face": "each element's outermost atom lies at a depth of 0.0 Å for O, 0.9 Å for La and 1.1 Å for Al", "note": "The lattice lengths are the unstrained crystal's, and the bare levels the strained film's.", "hse06_gap_eV": 5.24, "r2scan_rvv10_gap_without_spin_orbit_coupling_eV": 4.34, "spin_orbit_coupling_included": true, "bare_ionisation_energy_eV": 7.62, "bare_electron_affinity_eV": 2.38}, "fit": "3 cells of LaAlO₃(11-20) on 2 of MgTe(11-20), with [2-201] along [0001], in 117.3 Å² and 274 atoms; the film is strained by −1.4% and −1.7% in the plane and +0.9% along its normal", "values": {"valence_offset_eV": -1.79, "conduction_offset_eV": 0.34, "work_of_separation_J_per_m2": 0.95, "shortest_distance_across_A": 1.91, "interface_dipole_eV": -0.39, "alignment": "straddling (type I), with the lower conduction edge in MgTe and the higher valence edge in MgTe"}, "standard_errors": {}, "definitions": {"valence_offset_eV": "The film's valence edge less the substrate's.", "conduction_offset_eV": "The film's conduction edge less the substrate's.", "work_of_separation_J_per_m2": "The energy to part the interface into two relaxed slabs, with the film still strained.", "shortest_distance_across_A": "The shortest distance between an atom of the substrate and one of the film.", "interface_dipole_eV": "How far joining raises the film's levels against the substrate's, from where a common vacuum level puts them."}, "search": ["the learned potential PET-MAD, with D3's dispersion, relaxed 32 placings of 3 pairs of endings, and has a work of separation of 0.99 J/m² for this one", "MgTe ends, before relaxing and in one cell of its face, in Mg₂Te₂, Mg₂Te₂ at 2.3 Å", "LaAlO₃ ends, before relaxing and in one cell of its face, in O₂, La₂Al₂O at 1.2 Å, O at 1.4 Å, O₄ at 2.6 Å (the cut goes through a plane of O₄, and leaves it partly filled, with O₂)"], "other_endings": ["in the same DFT with LaAlO₃ ending in O₂, La₂Al₂O at 1.4 Å, O at 1.6 Å, O₄ at 2.8 Å (the cut goes through a plane of O₄, and leaves it partly filled, with O₂), which ranks 0.06 J/m² behind: valence offset −1.95 eV, conduction offset +0.18 eV, dipole −0.48 eV and work of separation 0.95 J/m², with a bare ionisation energy of 7.69 eV for LaAlO₃ and O–Mg nearest across (its joined cell's furthest atom, of Te, moved 1.21 Å; less sure, for a rearranged joined cell)", "in the same DFT with LaAlO₃ ending in O₂, La₂Al₂O at 1.4 Å, O at 1.6 Å, O₄ at 2.8 Å (the cut goes through a plane of O₄, and leaves it partly filled, with O₂), which ranks 0.33 J/m² behind: valence offset −2.30 eV, conduction offset −0.16 eV, dipole −1.00 eV and work of separation 0.74 J/m², with a bare ionisation energy of 7.51 eV for LaAlO₃ and O–Mg nearest across (its joined cell's furthest atom, of Mg, moved 0.85 Å)"], "bonding": "shortest distance across 1.91 Å (O–Mg, the film's atom first); contacts within 1.17 times their covalent radii and 0.7 Å of both atoms' shortest: O–Mg 3.4 per nm² at 1.91–1.93 Å, Al–Te 1.7 per nm² at 3.00 Å, La–Te 4.3 per nm² at 3.39–3.77 Å", "structure": {"cell_A": [[7.436, 0.0, 0.0], [0.0, 15.777, 0.0], [0.0, 0.0, 50.4]], "symbols": "Mg Mg Te Te Mg Mg Te Te Mg Mg Te Te Mg Mg Te Te Mg Mg Te Te Mg Mg Te Te Mg Mg Te Te Mg Mg Te Te Mg Mg Te Te Mg Mg Te Te Mg Mg Te Te Mg Mg Te Te Mg Mg Te Te Mg Mg Te Te Mg Mg Te Te Mg Mg Te Te O O O La La Al Al O O O O O O La La Al Al O O O O O O La La Al Al O O O O O O La La Al Al O O O O O O La La Al Al O O O O O O La La Al Al O O O O O O La La Al Al O O O O O O La La Al Al O O O O O O La La Al Al O O O O O O La La Al Al O O O O O O La La Al Al O O O O O O La La Al Al O O O O O O La La Al Al O O O O O O La La Al Al O O O O O O La La Al Al O O O O O O La La Al Al O O O O O O La La Al Al O O O O O O La La Al Al O O O O O O La La Al Al O O O O O O La La Al Al O O O O O O La La Al Al O O O", "substrate_atoms": 64, "positions_from_the_learned_potential_A": [[7.11, 0.87, 7.92], [3.4, 7.03, 7.92], [4.57, 1.47, 7.2], [0.86, 6.43, 7.2], [0.06, 5.28, 9.58], [3.77, 2.61, 9.59], [4.67, 5.27, 9.65], [0.95, 2.62, 9.66], [0.02, 1.31, 11.93], [3.74, 6.57, 11.93], [4.66, 1.31, 11.93], [0.95, 6.57, 11.93], [0.02, 5.26, 14.21], [3.74, 2.63, 14.21], [4.66, 5.26, 14.21], [0.95, 2.63, 14.21], [0.02, 1.31, 16.49], [3.74, 6.57, 16.49], [4.66, 1.31, 16.49], [0.95, 6.57, 16.49], [0.01, 5.57, 18.97], [3.75, 3.02, 18.53], [4.64, 5.62, 18.99], [0.97, 2.95, 18.58], [0.07, 1.19, 20.46], [3.71, 6.49, 21.64], [4.76, 1.36, 20.42], [0.86, 6.5, 21.57], [7.34, 4.22, 23.03], [3.78, 1.48, 22.98], [4.48, 4.29, 23.21], [0.84, 1.46, 23.1], [7.11, 8.76, 7.92], [3.4, 14.91, 7.92], [4.57, 9.36, 7.2], [0.86, 14.32, 7.2], [0.06, 13.17, 9.58], [3.77, 10.5, 9.59], [4.67, 13.16, 9.65], [0.95, 10.51, 9.66], [0.02, 9.2, 11.93], [3.74, 14.46, 11.93], [4.66, 9.2, 11.93], [0.95, 14.46, 11.93], [0.02, 13.15, 14.21], [3.74, 10.52, 14.21], [4.66, 13.15, 14.21], [0.95, 10.52, 14.21], [0.02, 9.2, 16.49], [3.74, 14.46, 16.49], [4.66, 9.2, 16.49], [0.95, 14.46, 16.49], [0.02, 12.77, 18.53], [3.73, 10.2, 18.96], [4.69, 12.83, 18.58], [0.92, 10.16, 18.98], [7.43, 9.3, 21.62], [3.79, 14.6, 20.45], [4.58, 9.29, 21.57], [1.04, 14.43, 20.41], [0.08, 14.3, 22.98], [3.62, 11.57, 23.02], [4.57, 14.32, 23.09], [0.77, 11.48, 23.22], [0.44, 12.18, 43.2], [4.2, 14.12, 43.2], [2.32, 0.0, 42.31], [2.32, 13.15, 42.25], [6.04, 13.15, 42.2], [4.16, 15.57, 42.09], [0.48, 0.21, 42.09], [6.04, 0.0, 42.18], [0.51, 14.38, 41.03], [4.13, 11.92, 41.03], [4.13, 14.6, 40.58], [0.51, 11.71, 40.58], [6.04, 13.15, 39.56], [6.04, 0.01, 39.46], [2.32, 0.01, 39.43], [0.46, 13.15, 39.46], [4.19, 13.15, 39.46], [2.32, 13.15, 39.37], [4.25, 11.75, 38.21], [0.39, 14.56, 38.21], [0.39, 11.94, 37.99], [4.26, 14.36, 37.99], [2.32, 0.0, 36.9], [2.32, 13.15, 36.77], [6.04, 13.15, 36.75], [4.18, 0.0, 36.76], [0.46, 0.0, 36.76], [6.04, 0.0, 36.63], [0.55, 14.42, 35.46], [4.09, 11.88, 35.46], [4.1, 14.51, 35.36], [0.55, 11.79, 35.36], [6.04, 13.15, 34.2], [6.04, 0.0, 34.07], [2.32, 0.0, 34.06], [0.46, 13.15, 34.06], [4.18, 13.15, 34.06], [2.32, 13.15, 33.93], [4.27, 11.79, 32.77], [0.37, 14.51, 32.76], [0.38, 11.88, 32.67], [4.27, 14.42, 32.66], [2.32, 0.0, 31.5], [2.32, 13.15, 31.37], [6.04, 13.15, 31.36], [4.18, 0.0, 31.37], [0.46, 0.0, 31.37], [6.04, 0.0, 31.23], [0.54, 14.37, 30.12], [4.1, 11.94, 30.12], [4.12, 14.56, 29.9], [0.54, 11.76, 29.91], [6.04, 13.14, 28.74], [6.03, 0.0, 28.68], [2.31, 0.01, 28.66], [0.47, 13.16, 28.65], [4.18, 13.14, 28.67], [2.32, 13.16, 28.53], [4.23, 11.72, 27.52], [0.4, 14.6, 27.51], [0.44, 11.96, 27.05], [4.26, 14.31, 27.06], [2.33, 15.72, 26.03], [2.31, 13.12, 25.92], [6.03, 13.07, 25.88], [4.19, 10.59, 26.14], [0.45, 15.66, 26.03], [6.03, 10.47, 25.94], [0.45, 14.25, 24.87], [4.12, 11.82, 24.85], [0.44, 1.67, 43.2], [4.2, 3.6, 43.2], [2.32, 5.26, 42.31], [2.32, 2.64, 42.25], [6.04, 2.64, 42.2], [4.16, 5.06, 42.09], [0.48, 5.47, 42.09], [6.04, 5.26, 42.18], [0.51, 3.87, 41.03], [4.13, 1.4, 41.03], [4.13, 4.08, 40.58], [0.51, 1.19, 40.58], [6.04, 2.63, 39.56], [6.04, 5.26, 39.46], [2.32, 5.26, 39.43], [0.46, 2.64, 39.46], [4.19, 2.63, 39.46], [2.32, 2.63, 39.37], [4.25, 1.23, 38.21], [0.39, 4.04, 38.21], [0.39, 1.42, 37.99], [4.26, 3.84, 37.99], [2.32, 5.26, 36.9], [2.32, 2.63, 36.77], [6.04, 2.63, 36.75], [4.18, 5.26, 36.76], [0.46, 5.26, 36.76], [6.04, 5.26, 36.63], [0.55, 3.9, 35.46], [4.09, 1.37, 35.46], [4.1, 3.99, 35.36], [0.55, 1.27, 35.36], [6.04, 2.63, 34.2], [6.04, 5.26, 34.07], [2.32, 5.26, 34.06], [0.46, 2.63, 34.06], [4.18, 2.63, 34.06], [2.32, 2.63, 33.93], [4.27, 1.27, 32.77], [0.37, 3.99, 32.76], [0.38, 1.37, 32.67], [4.27, 3.9, 32.66], [2.32, 5.26, 31.5], [2.32, 2.63, 31.37], [6.04, 2.63, 31.36], [4.18, 5.26, 31.37], [0.46, 5.26, 31.37], [6.04, 5.26, 31.23], [0.53, 3.84, 30.12], [4.1, 1.41, 30.12], [4.13, 4.03, 29.91], [0.54, 1.23, 29.9], [6.04, 2.61, 28.72], [6.02, 5.28, 28.7], [2.33, 5.28, 28.69], [0.47, 2.64, 28.67], [4.17, 2.62, 28.65], [2.33, 2.65, 28.56], [4.2, 1.18, 27.51], [0.41, 4.06, 27.51], [0.46, 1.47, 27.06], [4.24, 3.82, 27.05], [2.32, 5.3, 26.04], [2.31, 2.71, 25.92], [6.04, 2.66, 25.88], [4.19, 0.12, 26.04], [0.45, 5.19, 26.14], [6.05, 0.06, 25.94], [0.45, 3.97, 24.84], [4.13, 1.53, 24.87], [0.44, 6.92, 43.2], [4.2, 8.86, 43.2], [2.32, 10.52, 42.31], [2.32, 7.89, 42.25], [6.04, 7.89, 42.2], [4.16, 10.32, 42.09], [0.48, 10.73, 42.09], [6.04, 10.52, 42.18], [0.51, 9.12, 41.03], [4.13, 6.66, 41.03], [4.13, 9.34, 40.58], [0.51, 6.45, 40.58], [6.04, 7.89, 39.56], [6.04, 10.52, 39.46], [2.32, 10.52, 39.43], [0.46, 7.9, 39.46], [4.19, 7.89, 39.46], [2.32, 7.89, 39.37], [4.25, 6.49, 38.21], [0.39, 9.3, 38.21], [0.39, 6.68, 37.99], [4.26, 9.1, 37.99], [2.32, 10.52, 36.9], [2.32, 7.89, 36.77], [6.04, 7.89, 36.75], [4.18, 10.52, 36.76], [0.46, 10.52, 36.76], [6.04, 10.52, 36.63], [0.55, 9.16, 35.46], [4.09, 6.62, 35.46], [4.1, 9.25, 35.36], [0.55, 6.53, 35.36], [6.04, 7.89, 34.2], [6.04, 10.52, 34.07], [2.32, 10.52, 34.06], [0.46, 7.89, 34.06], [4.18, 7.89, 34.06], [2.32, 7.89, 33.93], [4.27, 6.53, 32.77], [0.37, 9.25, 32.76], [0.38, 6.62, 32.67], [4.27, 9.16, 32.66], [2.32, 10.52, 31.5], [2.32, 7.89, 31.37], [6.04, 7.89, 31.36], [4.18, 10.52, 31.37], [0.46, 10.52, 31.37], [6.04, 10.52, 31.23], [0.53, 9.12, 30.13], [4.1, 6.66, 30.13], [4.12, 9.29, 29.94], [0.54, 6.49, 29.94], [6.04, 7.87, 28.78], [6.05, 10.51, 28.71], [2.3, 10.51, 28.69], [0.47, 7.9, 28.68], [4.17, 7.88, 28.69], [2.32, 7.91, 28.62], [4.2, 6.43, 27.54], [0.4, 9.35, 27.54], [0.46, 6.7, 27.19], [4.24, 9.08, 27.19], [2.34, 10.41, 26.1], [2.31, 7.89, 25.96], [6.03, 7.89, 25.92], [4.2, 5.46, 25.96], [0.46, 10.32, 25.96], [6.06, 5.38, 26.0], [0.46, 8.77, 24.94], [4.15, 7.01, 24.93]], "relaxed_positions_A": [[7.11, 0.87, 7.92], [3.4, 7.03, 7.92], [4.57, 1.47, 7.2], [0.86, 6.43, 7.2], [0.06, 5.28, 9.58], [3.77, 2.61, 9.59], [4.67, 5.27, 9.65], [0.95, 2.62, 9.66], [0.02, 1.31, 11.93], [3.74, 6.57, 11.93], [4.66, 1.31, 11.93], [0.95, 6.57, 11.93], [0.02, 5.26, 14.21], [3.74, 2.63, 14.21], [4.66, 5.26, 14.21], [0.95, 2.63, 14.21], [0.02, 1.31, 16.49], [3.74, 6.57, 16.49], [4.66, 1.31, 16.49], [0.95, 6.57, 16.49], [-0.01, 5.56, 18.94], [3.74, 3.02, 18.52], [4.62, 5.63, 18.99], [0.96, 2.94, 18.58], [0.07, 1.17, 20.45], [3.69, 6.5, 21.63], [4.76, 1.38, 20.41], [0.84, 6.49, 21.53], [7.36, 4.23, 23.03], [3.78, 1.48, 22.98], [4.47, 4.3, 23.21], [0.84, 1.46, 23.1], [7.11, 8.76, 7.92], [3.4, 14.91, 7.92], [4.57, 9.36, 7.2], [0.86, 14.32, 7.2], [0.06, 13.17, 9.58], [3.77, 10.5, 9.59], [4.67, 13.16, 9.65], [0.95, 10.51, 9.66], [0.02, 9.2, 11.93], [3.74, 14.46, 11.93], [4.66, 9.2, 11.93], [0.95, 14.46, 11.93], [0.02, 13.15, 14.21], [3.74, 10.52, 14.21], [4.66, 13.15, 14.21], [0.95, 10.52, 14.21], [0.02, 9.2, 16.49], [3.74, 14.46, 16.49], [4.66, 9.2, 16.49], [0.95, 14.46, 16.49], [0.03, 12.76, 18.52], [3.72, 10.21, 18.95], [4.68, 12.83, 18.58], [0.91, 10.15, 18.99], [7.42, 9.29, 21.62], [3.79, 14.61, 20.45], [4.56, 9.29, 21.56], [1.05, 14.41, 20.41], [0.09, 14.31, 22.98], [3.63, 11.57, 23.03], [4.57, 14.32, 23.09], [0.76, 11.48, 23.21], [0.44, 12.18, 43.23], [4.2, 14.12, 43.23], [2.33, 0.01, 42.33], [2.32, 13.15, 42.28], [6.04, 13.15, 42.23], [4.17, 15.57, 42.12], [0.48, 0.21, 42.12], [6.04, 0.0, 42.2], [0.51, 14.38, 41.05], [4.14, 11.92, 41.05], [4.13, 14.6, 40.61], [0.52, 11.71, 40.61], [6.04, 13.15, 39.58], [6.04, 0.01, 39.48], [2.32, 0.01, 39.45], [0.46, 13.15, 39.49], [4.19, 13.15, 39.49], [2.32, 13.15, 39.39], [4.25, 11.75, 38.24], [0.39, 14.56, 38.24], [0.39, 11.94, 38.02], [4.26, 14.36, 38.02], [2.32, 0.0, 36.92], [2.32, 13.15, 36.8], [6.04, 13.15, 36.78], [4.18, 0.0, 36.79], [0.47, 0.0, 36.79], [6.04, 0.01, 36.65], [0.55, 14.42, 35.49], [4.09, 11.88, 35.49], [4.1, 14.51, 35.39], [0.56, 11.79, 35.39], [6.04, 13.15, 34.23], [6.04, 0.0, 34.1], [2.32, 0.01, 34.08], [0.47, 13.15, 34.09], [4.18, 13.15, 34.09], [2.32, 13.15, 33.95], [4.27, 11.79, 32.79], [0.38, 14.51, 32.79], [0.38, 11.88, 32.69], [4.27, 14.42, 32.69], [2.32, 0.0, 31.53], [2.32, 13.15, 31.4], [6.04, 13.15, 31.38], [4.18, 0.0, 31.39], [0.47, 0.0, 31.39], [6.04, 0.01, 31.26], [0.55, 14.36, 30.14], [4.09, 11.95, 30.15], [4.11, 14.56, 29.91], [0.55, 11.75, 29.92], [6.05, 13.14, 28.77], [6.04, 0.0, 28.69], [2.32, 0.01, 28.66], [0.47, 13.16, 28.67], [4.18, 13.14, 28.68], [2.32, 13.16, 28.54], [4.24, 11.72, 27.53], [0.4, 14.6, 27.52], [0.43, 11.96, 27.07], [4.26, 14.31, 27.07], [2.33, 15.73, 26.05], [2.31, 13.12, 25.92], [6.03, 13.07, 25.88], [4.19, 10.6, 26.16], [0.45, 15.66, 26.05], [6.03, 10.47, 25.96], [0.46, 14.25, 24.88], [4.11, 11.81, 24.86], [0.44, 1.67, 43.23], [4.2, 3.6, 43.23], [2.33, 5.26, 42.33], [2.32, 2.64, 42.28], [6.04, 2.64, 42.23], [4.17, 5.06, 42.12], [0.48, 5.47, 42.12], [6.04, 5.26, 42.2], [0.51, 3.87, 41.05], [4.14, 1.4, 41.05], [4.13, 4.08, 40.61], [0.52, 1.19, 40.61], [6.04, 2.63, 39.58], [6.04, 5.26, 39.48], [2.32, 5.27, 39.45], [0.46, 2.64, 39.49], [4.19, 2.63, 39.49], [2.32, 2.63, 39.39], [4.25, 1.23, 38.24], [0.39, 4.04, 38.24], [0.39, 1.42, 38.02], [4.26, 3.84, 38.02], [2.32, 5.26, 36.92], [2.32, 2.63, 36.8], [6.04, 2.63, 36.78], [4.18, 5.26, 36.79], [0.47, 5.26, 36.79], [6.04, 5.26, 36.65], [0.55, 3.9, 35.49], [4.09, 1.37, 35.49], [4.1, 4.0, 35.39], [0.56, 1.27, 35.39], [6.04, 2.63, 34.23], [6.04, 5.26, 34.1], [2.32, 5.26, 34.08], [0.47, 2.63, 34.09], [4.18, 2.63, 34.09], [2.32, 2.63, 33.95], [4.27, 1.27, 32.79], [0.38, 4.0, 32.79], [0.38, 1.37, 32.69], [4.27, 3.9, 32.69], [2.32, 5.26, 31.53], [2.32, 2.63, 31.4], [6.04, 2.63, 31.38], [4.18, 5.26, 31.39], [0.47, 5.26, 31.39], [6.04, 5.26, 31.26], [0.54, 3.84, 30.15], [4.1, 1.42, 30.15], [4.12, 4.04, 29.92], [0.54, 1.22, 29.91], [6.04, 2.62, 28.74], [6.03, 5.27, 28.7], [2.33, 5.28, 28.7], [0.48, 2.64, 28.68], [4.18, 2.62, 28.67], [2.33, 2.65, 28.56], [4.21, 1.18, 27.52], [0.41, 4.06, 27.53], [0.46, 1.47, 27.07], [4.24, 3.82, 27.07], [2.32, 5.3, 26.06], [2.32, 2.72, 25.92], [6.03, 2.66, 25.89], [4.2, 0.12, 26.05], [0.45, 5.19, 26.16], [6.05, 0.06, 25.96], [0.45, 3.97, 24.85], [4.14, 1.53, 24.88], [0.44, 6.93, 43.23], [4.2, 8.86, 43.23], [2.33, 10.52, 42.33], [2.32, 7.89, 42.28], [6.04, 7.89, 42.23], [4.17, 10.32, 42.12], [0.48, 10.73, 42.12], [6.04, 10.52, 42.2], [0.51, 9.12, 41.05], [4.14, 6.66, 41.05], [4.13, 9.34, 40.61], [0.52, 6.45, 40.61], [6.04, 7.89, 39.58], [6.04, 10.52, 39.48], [2.32, 10.52, 39.45], [0.46, 7.9, 39.49], [4.19, 7.89, 39.49], [2.32, 7.89, 39.39], [4.25, 6.49, 38.24], [0.39, 9.3, 38.24], [0.39, 6.68, 38.02], [4.26, 9.1, 38.02], [2.32, 10.52, 36.92], [2.32, 7.89, 36.8], [6.04, 7.89, 36.78], [4.18, 10.52, 36.79], [0.47, 10.52, 36.79], [6.04, 10.52, 36.65], [0.55, 9.16, 35.49], [4.09, 6.62, 35.49], [4.1, 9.25, 35.39], [0.56, 6.53, 35.39], [6.04, 7.89, 34.23], [6.04, 10.52, 34.1], [2.32, 10.52, 34.08], [0.47, 7.89, 34.09], [4.18, 7.89, 34.09], [2.32, 7.89, 33.95], [4.27, 6.53, 32.79], [0.38, 9.25, 32.79], [0.38, 6.62, 32.69], [4.27, 9.16, 32.69], [2.32, 10.52, 31.53], [2.32, 7.89, 31.4], [6.04, 7.89, 31.38], [4.18, 10.52, 31.39], [0.47, 10.52, 31.39], [6.04, 10.52, 31.26], [0.53, 9.11, 30.16], [4.1, 6.67, 30.16], [4.12, 9.3, 29.95], [0.54, 6.49, 29.96], [6.04, 7.87, 28.8], [6.06, 10.51, 28.71], [2.31, 10.51, 28.69], [0.47, 7.9, 28.71], [4.18, 7.88, 28.71], [2.33, 7.92, 28.63], [4.2, 6.43, 27.56], [0.4, 9.35, 27.56], [0.46, 6.7, 27.21], [4.25, 9.09, 27.21], [2.34, 10.42, 26.12], [2.33, 7.88, 26.0], [6.04, 7.9, 25.95], [4.2, 5.46, 25.97], [0.46, 10.32, 25.97], [6.06, 5.38, 26.02], [0.47, 8.76, 24.96], [4.15, 7.01, 24.95]], "largest_force_eV_per_A": 0.068}, "notes_on_the_results": {"warnings": ["LaAlO₃'s bare levels, and so the dipole, are those of its partly filled plane, and may be far from a real surface's. So may the line-up, where the crystals hardly bond.", "The joined cell has rearranged, moving an atom of Mg in MgTe by 1.2 Å, and another search could end elsewhere."]}, "run_times": ["structure search with the learned potential PET-MAD and D3 (274 atoms): 1,001 s on 16 vCPUs (AMD EPYC).", "r²SCAN+rVV10 potentials and edges of a bulk crystal in our DFT code, 2 runs (4 to 10 atoms): 9 to 13 s each on 16 vCPUs (AMD EPYC, Intel Xeon).", "HSE06 band edges of a bulk crystal in our DFT code, 2 runs (4 to 10 atoms): 6 to 11 s each on 16 vCPUs (AMD EPYC).", "r²SCAN+rVV10 relaxation of a slab in our DFT code, 7 runs (64 to 274 atoms): 29 to 1,855 s each on 16 vCPUs (AMD EPYC, Intel Xeon).", "r²SCAN+rVV10 single point of a slab in our DFT code, 7 runs (64 to 274 atoms): 39 to 1,058 s each on 16 vCPUs (AMD EPYC, Intel Xeon)."]}